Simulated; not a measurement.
{"reaction": "Ni(tmeda)Cl2 + H → Ni(CH3N(CH2)CH2CH2N(CH3)CH3)Cl2 + H2", "what": "Abstraction in the gas: H takes H from C.", "abbreviations": {"tmeda": "tetramethylethylenediamine, C6H16N2"}, "about": "One reaction of two uncharged molecules in the gas. The first is a precursor for atomic layer or chemical vapour deposition, a fragment of one or the product of its earlier exchanges, and the other a co-reactant, etchant, by-product or radical that it may meet. Such reactions run where doses overlap, and are only analogues of those on a surface. The reaction was listed by rule, so the same pair may react faster in another way, and its molecules may never have been made. Each is taken as a monomer, though some, such as BH3 and many of Al's, dimerise. Formulas show which atoms are joined, and no multiple bonds.", "method": {"program": "PySCF 2.15.1, in Gaussian basis sets with density fitting. Elements beyond Kr have scalar-relativistic core potentials, and lighter ones no relativity.", "search": "The learned potential OrbMol-v2 searched each molecule's shapes, conformers and spins. It sought the path from random guesses with the bonds half made, and by drawing the free molecules together, and followed each saddle down on both sides. Isomers of one complex are taken to interconvert freely.", "structures": "The lowest few forms of each molecule and the lowest path's saddles were relaxed in ωB97X-D3(BJ), in def2-TZVP with def2-SVP on C and H. So were that path's intermediates, and the reactants' complex and the deepest one where the potential binds them by over 34 kJ/mol, in one whole spin. That functional also gave the harmonic vibrations (by finite differences), the dipoles, the Mayer bond orders and the Hirshfeld charges, whose free atoms are spherical, spin-restricted Hartree–Fock ones.", "energies": "Single points on those structures in def2-TZVPD, with no counterpoise correction. ωB97M-V is the main method, and each molecule has the spin that is lowest in it. Open shells are unrestricted, and so is a singlet saddle, pair's complex or molecule with a partly filled d shell, where ωB97X-D3(BJ) finds that lower. Those states were tested for stability only in that functional, from which the others start. The d⁰ molecules of Cr, Ru and Os were tested too, unless a doubt says otherwise, but are taken as open shells only where all four functionals prefer that by 8 kJ/mol or more, since exact exchange favours it. Other singlet molecules are restricted and untested. r²SCAN has no exact exchange, and usually puts barriers too low. Spin–orbit coupling is left out, but for the levels of free O, OH and halogen atoms, which are from separate first-order PBE0 runs in our DFT code.", "thermal_terms": "Ideal gases at 1 bar, of rigid rotors with unscaled harmonic vibrations, each in one conformer. The entropy of modes under about 100 cm⁻¹ is damped by Grimme's formula. All the methods share these terms.", "rates": "Transition-state theory from the free reactants over each saddle, with Eckart's tunnelling. That is in series with their meeting, as hard spheres 5 Å across, and with the products' parting, by detailed balance with such a meeting (or for a single product, with its falling apart at kT/h). They're forward rates, in the limit of high pressure, with any complex in a steady state. An error of 10 kJ/mol changes one eightfold at 300 °C. The shared entropies' error can be tenfold too, and isn't in the spread."}, "known_errors": ["Against measurements on small molecules, ωB97M-V missed three of our five marks. Its reaction enthalpies are off by 7 kJ/mol on average (8%) in 27 cases with no transition metal, which passed, and by 20 (24%) in 14 with one, which missed. Its 16 rates of abstraction are off threefold on average, which passed. Its 12 other rates are off twentyfold, and their changes between like cases by 106%, which missed. The worst are its only two of transition metals: Ti(NMe2)4 with NH3 is ten million times too slow, for no known reason, and Fe(CO)4 with H2, which changes spin, 20,000 times too fast. Its 20 activation energies are off by 7 kJ/mol (42%), which missed. In that order CCSD(T), which lacks that Ti case, is off by 6%, 16%, elevenfold, eightfold and 21%. Four more cases have no calculated rate. Nearly all the rates are of silanes and germanes, and none is of Mo, W, Ru, Rh or Ir, nor of an exchange between centres, a silylation, an addition to an oxo or a transfer of O.", "In 47 random cases with a rate, most of them small, a separate search from other random starts gave one over ten times higher in 1 (2%), by 300,000 times, and over ten times lower in 2.", "DFT refines only the potential's lowest saddle for a stage, unless that fails. "], "molecules": {"Ni(tmeda)Cl2": {"spin": "triplet", "reacting_bonds": ["C–H 1.10 Å, order 0.94"], "charges_e": ["Ni +0.28", "C -0.06"], "dipole_D": 8.09, "symmetry_number": 2}, "H": {"spin": "doublet", "dipole_D": 0.0, "symmetry_number": 1}, "Ni(CH3N(CH2)CH2CH2N(CH3)CH3)Cl2": {"spin": "doublet", "charges_e": ["Ni +0.20"], "dipole_D": 8.56, "symmetry_number": 1}, "H2": {"spin": "singlet", "reacting_bonds": ["H–H 0.76 Å, order 1.00"], "dipole_D": 0.0, "symmetry_number": 2}}, "reaction_enthalpy_at_298_K_kJ_mol": {"ωB97M-V": -75.9, "PW6B95-D3(BJ)": -96.0, "PBE0-D3(BJ)": -83.8, "r²SCAN-D4": -121.0, "range": "45.1 kJ/mol, 48% of their mean size", "signs": "agree"}, "of_which_zero_point_kJ_mol": -6.6, "reaction_entropy_at_298_K_J_mol_K": 16.4, "ωB97M-V_reaction_free_energy_at_1_bar_kJ_mol": {"100 °C": -82.0, "200 °C": -83.7, "300 °C": -85.4, "400 °C": -87.1}, "paths": [{"whole_spin": "doublet", "tries": 208, "path": "The lowest found. A lower one may exist.", "stages": [{"saddle_between": "the reactants' complex and the products' complex, by descents on the potential, whose saddle is like this one", "imaginary_mode_cm-1": "1542i", "enthalpy_over_the_free_reactants_at_298_K_kJ_mol": {"ωB97M-V": 60.6, "PW6B95-D3(BJ)": 41.3, "PBE0-D3(BJ)": 39.4, "r²SCAN-D4": -13.7, "range": "74.3 kJ/mol, 192% of their mean size", "signs": "differ"}, "of_which_zero_point_kJ_mol": 5.4, "entropy_at_298_K_J_mol_K": -110.3, "parting": ["C–H 1.47 Å, order 0.35"], "forming": ["H–H 1.02 Å, order 0.38"], "other_bonds_between_the_two": ["Ni–H 1.49 Å, order 0.51"], "charge_on_the_first_reactants_atoms_e": -0.04, "spin_on_them": 1.05, "structure_Å": "Ni 0.00 0.00 0.00; C -0.32 0.30 -2.81; H -0.01 -0.76 -2.83; H -0.87 0.55 -3.73; H 0.57 0.94 -2.72; N -1.19 0.52 -1.63; C -1.62 1.93 -1.63; H -2.15 2.18 -0.70; H -2.29 2.12 -2.49; H -0.74 2.57 -1.68; C -2.34 -0.40 -1.67; H -2.95 -0.17 -2.57; H -1.94 -1.42 -1.78; C -3.25 -0.32 -0.45; H -4.13 -0.95 -0.65; H -3.63 0.71 -0.32; N -2.69 -0.75 0.82; C -2.75 -2.17 1.14; H -2.01 -2.75 0.57; H -2.55 -2.31 2.21; H -3.76 -2.55 0.93; C -1.77 0.03 1.46; H -0.35 -0.34 1.50; H -1.84 1.11 1.26; H -1.69 -0.18 2.53; Cl 0.29 -2.16 -0.60; Cl 0.95 2.00 0.30; H 0.65 -0.41 1.28"}], "lowest_complexes_found": [{"what": "the reactants' complex", "enthalpy_over_the_free_reactants_at_298_K_kJ_mol": {"ωB97M-V": -101.7, "PW6B95-D3(BJ)": -103.5, "PBE0-D3(BJ)": -98.1, "r²SCAN-D4": -138.7, "range": "40.6 kJ/mol, 37% of their mean size", "signs": "agree"}, "entropy_at_298_K_J_mol_K": -115.8, "parting": ["C–H 1.10 Å, order 0.95"], "forming": ["H–H 2.66 Å, order 0.00"], "other_bonds_between_the_two": ["Ni–H 1.41 Å, order 0.80"], "charge_on_the_first_reactants_atoms_e": -0.02, "spin_on_them": 1.1}]}], "rates": {"°C": [100, 200, 300, 400], "log10_rate_constant_cm3_per_molecule_and_s": {"ωB97M-V": [-19.8, -18.2, -17.1, -16.3], "PW6B95-D3(BJ)": [-17.2, -16.1, -15.4, -14.8], "PBE0-D3(BJ)": [-16.9, -15.9, -15.2, -14.7], "r²SCAN-D4": [-10.3, -10.5, -10.7, -10.8], "range": [9.5, 7.7, 6.4, 5.5]}, "ωB97M-V_log10_chance_per_collision": [-11.2, -9.6, -8.6, -7.8], "ωB97M-V_limited_at_300_°C_by": "a saddle", "ωB97M-V_tunnelling_factor_at_the_highest_saddle": [6.7, 2.9, 2.0, 1.6]}, "doubts": ["Some of these results are doubtful; see the notes after them."], "notes_on_the_results": {"doubts": ["Ni(CH3N(CH2)CH2CH2N(CH3)CH3)Cl2 mixes spins (⟨S²⟩ is 1.21 in ωB97M-V, for 0.75), so one determinant describes it poorly, and nothing was projected out.", "The doublet saddle mixes spins (⟨S²⟩ is 0.85 in ωB97M-V, for 0.75), so one determinant describes it poorly, and nothing was projected out."]}, "run_times": ["search over shapes, conformers and spins, with the learned potential OrbMol-v2, 2 runs (26 to 27 atoms): 150 to 292 s each on 16 vCPUs (AMD EPYC).", "ωB97X-D3(BJ) relaxations and vibrations, and single points in four functionals, in PySCF, 2 runs (26 to 27 atoms): 5,583 to 6,452 s each on 16 vCPUs (AMD EPYC, Intel Xeon).", "ωB97X-D3(BJ) relaxations and vibrations, and single points in four functionals, in PySCF, 2 runs (1 to 2 atoms): 3 to 8 s each on 4 vCPUs (AMD EPYC).", "search over shapes, conformers and spins, with the learned potential OrbMol-v2 (2 atoms): 12 s on 4 vCPUs (Intel Xeon).", "search for a reaction's path, with the learned potential OrbMol-v2, 2 runs (28 atoms): 1,352 to 2,023 s each on 16 vCPUs (AMD EPYC).", "ωB97X-D3(BJ) saddle search and vibrations, and single points in four functionals, in PySCF (28 atoms): 8,097 s on 16 vCPUs (AMD EPYC).", "ωB97X-D3(BJ) relaxation of a complex, its vibrations, and single points in four functionals, in PySCF (28 atoms): 7,456 s on 16 vCPUs (AMD EPYC)."]}